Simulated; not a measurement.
{"formula": "CoTaSe4", "space_group": "Pmn2_1", "property": "orbital make-up of the electronic states", "method": {"name": "r²SCAN+rVV10, with Löwdin's projections of the states", "program": "our DFT code", "known_error": "In our tests on 61 crystals, our DFT code and VASP agreed within 0.05 eV on a centre and 1 point on a share nine times in ten, but another choice of orbitals often changes a share by 10 to 60% of itself, and typically moves a centre by 0.1 eV, or by 0.3 for an early metal's d and 0.7 for a metal's p."}, "notes": ["Our DFT code projects the states on free atoms' orbitals, made orthogonal by Löwdin's method, and our own script averages over energy, so counts and shares are approximate.", "A shell's centre is the mean energy of the middle 80% of its filled states, over all its element's atoms, and its marks are the means around their 10% and 90% points. Its count includes its share of the bonds, so a formally empty shell has one too.", "Energies are from the Fermi level, and states are counted down to −12 eV, or −17 for Ta 5d and Se 4p. A shell may have gaps between its marks, so its centre is a mean and needn't be a level. Weight in a distant band can pull a mark far out, and the centre too.", "Densities of states are of both spins, and are converged to about 5%, except beside narrow peaks and in dips. Those at the Fermi level are averaged over about 0.1 eV, so beside a steep edge they take in its tail.", "The rest of the states lies in shells that aren't named, such as most elements' outer s, or in no orbital, as between the atoms. Most metals' empty p shells aren't projected on, so their neighbours' counts and shares take in part of that weight.", "These states are calculated without spin–orbit coupling, which would split Se 4p and Ta 5d."], "caution": "The crystal's structure or ground state is in some doubt; see the notes after the results.", "structure": {"cell": {"a": 3.489, "b": 11.706, "c": 12.28}, "sites": [["Co", "2a", 0, 0.0311, 0], ["Co", "2a", 0, 0.2359, 0.4927], ["Ta", "2a", 0, 0.5552, -0.006], ["Ta", "2a", 0, 0.7597, 0.4994], ["Se", "2a", 0, 0.0587, 0.4007], ["Se", "2a", 0, 0.1774, 0.8611], ["Se", "2a", 0, 0.3543, 0.113], ["Se", "2a", 0, 0.3819, 0.632], ["Se", "2a", 0, 0.5588, 0.3818], ["Se", "2a", 0, 0.7097, 0.8627], ["Se", "2a", 0, 0.8539, 0.0917], ["Se", "2a", 0, 0.9149, 0.6303]], "relaxed_in": "r²SCAN+rVV10", "starting_structure": "a guess, made by putting other elements into a known structure and scaling its cell"}, "values": {"filled_shells": {"Co 3d": {"electrons_per_atom": 7.7, "centre_eV": -2.09, "lower_mark_eV": -4.1, "upper_mark_eV": -1.1}, "Ta 5d": {"electrons_per_atom": 3.8, "centre_eV": null, "lower_mark_eV": null, "upper_mark_eV": -1.2}, "Se 4p": {"electrons_per_atom": 4.3, "centre_eV": -3.48, "lower_mark_eV": -5.7, "upper_mark_eV": -1.2}}, "states_at_the_fermi_level_per_eV_per_atom": 0.12, "mean_states_per_eV_per_atom_in_ranges_from_the_fermi_level": {"−1.5 to 0 eV": 0.69, "−0.3 to 0 eV": 0.19, "0 to 0.3 eV": 0.12, "0 to 1.5 eV": 0.47}, "shares_at_the_fermi_level_percent": {"Se 4p": 56, "Ta 5d": 34, "Co 3d": 6, "the rest": 4}, "states_at_the_fermi_level_per_eV_per_atom_of_its_element": {"Co 3d": 0.042, "Ta 5d": 0.25, "Se 4p": 0.1}}, "ground_state": {"method": "r²SCAN+rVV10", "program": "our DFT code", "energy_above_hull_meV_per_atom": 0, "magnetic_order": "none"}, "notes_on_the_results": {"notes": ["Part of Ta 5d lies far down, among the s bands, which pull its lower mark down to −9.6 eV, and can pull its centre too, which comes out at −3.65 eV, so neither is given as a value.", "Within 1.5 eV of the Fermi level the density of states, per eV and atom and averaged over about 0.1 eV, is highest (1.85) at −1.40 eV. It stays above half of that from −1.68 to −1.12 eV, which reaches beyond those 1.5 eV. Within 1.5 eV of the Fermi level it is lowest (0.11) at +0.20 eV.", "The remaining notes are on the crystal's structure and ground state.", "The ground state's bands, in r²SCAN+rVV10, touch or overlap only slightly, and that functional can close a real gap."]}, "run_times": {"this_property": ["Our DFT code, r²SCAN+rVV10 single point with density of states (24 atoms, 90 k-points, 684-point k-mesh for the density of states): 6.3 min on 16 vCPUs (Intel Xeon)."]}}